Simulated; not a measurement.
{"property": "segregation of a dopant, solute or vacancy to a planar fault", "host": "ZnO", "host_structure": "wurtzite", "fault": "prismatic stacking fault on (1 1 -2 0), with a shift of 1/2[1 -1 0 1]", "guest": "N on a site of O, at a charge of −1", "series": ["Guests on sites of O at the prismatic stacking fault on (1 1 -2 0), with a shift of 1/2[1 -1 0 1] in wurtzite ZnO"], "definition": "A segregation energy is that of the cell with the guest at a site, less that with it at the reference, 12.2 Å from the fault's middle. A negative one means that the fault binds the guest. The cell has a uniform background of opposite charge, and no free carriers. The record is for this charge alone, which needn't be the stable one.", "method": "r²SCAN, with plane waves and PAW, in a fixed periodic cell of 240 sites, in which the faults lie 24 Å apart and the guest 10.4 Å from its images. The learned potential PET-MAD, which knows no charge, relaxed 24 starts, with the guest or its neighbours pushed off each site. r²SCAN relaxed every atom, from each ideal site, shaken and without symmetry. The plane waves faded out smoothly about a cutoff of 540 eV, with Gaussian smearing of 0.01 eV, and energies are taken to zero width. The k-mesh was 2×2×1, shifted off Γ. The DFT code's search for lower electronic states ran on each final structure, and included magnetic ones. HSE06 and PBEsol repeated the main sites as single points on r²SCAN's structures, at 510 and 510 eV. The structures were scaled by 0.999 for PBEsol, which brings the pure host to that functional's own volume. There is no spin–orbit coupling, and no vibration or temperature. Neighbours are listed out to 2.40 Å, or to 1.22 times the nearest one's distance if that is more.", "known_errors": "No segregation energy has been checked against a measurement. Wider or longer cells moved ten guests' energies by 0.003 eV (3%) on average, and at most by 0.019. A search with about three times the starts, and harder shakes, changed one of 32 cases drawn at random by over 0.01 eV: an interstitial H, by 0.08. None of those guests had a lone pair.", "segregation_energy_on_the_site_nearest_the_fault's_middle_eV": {"r2SCAN": 0.166, "HSE06": 0.175, "PBEsol": 0.176}, "agreement": "The methods agree on the sign. They span 0.01, or 6% of their mean size.", "lowest_site_near_the_fault": {"height_ang": -2.54, "segregation_energy_eV": {"r2SCAN": -0.042, "HSE06": -0.039, "PBEsol": -0.035}}, "sites": [{"height_ang": -0.93, "segregation_energy_eV": {"r2SCAN": 0.166, "HSE06": 0.175, "PBEsol": 0.176}, "r2SCAN": {"without_the_guest": {"neighbours_ang": "1 Zn at 1.936, 1 Zn at 1.970, 1 Zn at 1.975, 1 Zn at 2.062", "bader_charge_e": -1.29}, "neighbours_ang": "1 Zn at 1.886, 1 Zn at 1.907, 1 Zn at 1.916, 1 Zn at 1.977", "move_off_the_site_ang": 0.07, "bader_charge_e": -1.52, "gap_on_a_mesh_that_misses_the_band_edges_eV": 1.11}}, {"height_ang": -2.54, "segregation_energy_eV": {"r2SCAN": -0.042, "HSE06": -0.039, "PBEsol": -0.035}, "r2SCAN": {"without_the_guest": {"neighbours_ang": "1 Zn at 1.932, 2 Zn at 1.973, 1 Zn at 1.976", "bader_charge_e": -1.29}, "neighbours_ang": "1 Zn at 1.885, 2 Zn at 1.907, 1 Zn at 1.913", "move_off_the_site_ang": 0.03, "bader_charge_e": -1.52, "gap_on_a_mesh_that_misses_the_band_edges_eV": 1.28}}, {"height_ang": 4.15, "segregation_energy_eV": {"r2SCAN": 0.018}, "r2SCAN": {"without_the_guest": {"neighbours_ang": "2 Zn at 1.969, 2 Zn at 1.976", "bader_charge_e": -1.29}, "neighbours_ang": "3 Zn at 1.907, 1 Zn at 1.914", "move_off_the_site_ang": 0.04, "bader_charge_e": -1.53, "gap_on_a_mesh_that_misses_the_band_edges_eV": 1.33}}, {"height_ang": -5.77, "segregation_energy_eV": {"r2SCAN": 0.004}, "r2SCAN": {"without_the_guest": {"neighbours_ang": "3 Zn at 1.970, 1 Zn at 1.979", "bader_charge_e": -1.29}, "neighbours_ang": "3 Zn at 1.907, 1 Zn at 1.916", "move_off_the_site_ang": 0.04, "bader_charge_e": -1.53, "gap_on_a_mesh_that_misses_the_band_edges_eV": 1.34}}, {"height_ang": 10.62, "segregation_energy_eV": {"r2SCAN": 0.0}, "r2SCAN": {"without_the_guest": {"neighbours_ang": "3 Zn at 1.971, 1 Zn at 1.979", "bader_charge_e": -1.29}, "neighbours_ang": "3 Zn at 1.907, 1 Zn at 1.916", "move_off_the_site_ang": 0.03, "bader_charge_e": -1.53, "gap_on_a_mesh_that_misses_the_band_edges_eV": 1.37}}, {"height_ang": 12.24, "role": "the reference", "stands_at_eV": 0.0, "r2SCAN": {"without_the_guest": {"neighbours_ang": "3 Zn at 1.971, 1 Zn at 1.979", "bader_charge_e": -1.29}, "neighbours_ang": "3 Zn at 1.907, 1 Zn at 1.916", "move_off_the_site_ang": 0.04, "bader_charge_e": -1.53, "gap_on_a_mesh_that_misses_the_band_edges_eV": 1.38}}], "clean_fault_r2SCAN": {"energy_mJ_per_m2": 522, "expansion_along_the_normal_ang": 0.215, "volume_for_each_site_ang3": 11.92}, "perfect_crystal_r2SCAN": {"space_group": "P6_3mc (186)", "unstrained_cell_to_which_the_indices_refer": {"a_ang": 3.236, "b_ang": 3.236, "c_ang": 5.212, "alpha": 90.0, "beta": 90.0, "gamma": 120.0}, "bulk_modulus_at_fixed_shape_and_sites_GPa": 150, "unstrained_gap_eV": 1.26}, "structures_r2SCAN": {"about": "The atoms are those nearest the guest, in Å from it, with z along the fault's normal.", "cell_ang": [[10.423, 0.0, 0.0], [0.0, 11.208, 0.0], [-2.606, 0.0, 24.482]], "at_a_height_of_-0.93_ang": ["N 0.000 0.000 0.000", "Zn -0.646 0.829 -1.566", "Zn -0.609 0.000 1.807", "Zn 1.915 -0.063 -0.013", "Zn -0.605 -1.881 -0.056", "O 0.006 -2.094 1.875", "Zn -3.168 -0.082 -0.016", "O -0.028 2.736 -1.666", "O 2.641 0.816 -1.631", "O -2.619 -0.078 1.886", "O -2.655 0.826 -1.653", "O 2.666 -0.073 1.869", "O -0.045 -0.089 -3.266", "O -2.602 -2.062 -0.009", "Zn 1.948 -2.003 1.837", "O -0.030 -2.928 -1.632", "O 2.657 -2.054 -0.007", "O -0.035 0.799 3.495", "Zn -0.627 3.540 -0.017"], "at_the_reference": ["N 0.000 0.000 0.000", "Zn -0.609 0.905 1.565", "Zn -0.609 0.906 -1.564", "Zn -0.607 -1.809 0.000", "Zn 1.916 0.005 0.000", "Zn -3.156 0.006 0.000", "O -2.626 -1.895 0.000", "O -2.627 0.955 1.648", "O -2.627 0.956 -1.648", "O 2.660 -1.872 0.000", "O 2.658 0.946 -1.627", "O 2.658 0.945 1.627", "O -0.008 -2.837 -1.628", "O -0.007 2.825 1.650", "O -0.008 -2.838 1.628", "O -0.007 2.826 -1.650", "O -0.011 0.015 3.276", "O -0.011 0.016 -3.276"]}, "run_times": ["r²SCAN relaxation of the perfect crystal, in the DFT code (4 atoms): 13 s on 8 vCPUs (AMD EPYC).", "a search of a boundary's structures on the learned potential PET-MAD (60 atoms): 88 s on 16 vCPUs (AMD EPYC).", "r²SCAN relaxation of a fault, with single points of it and of the perfect crystal, in the DFT code (60 atoms): 965 s on 16 vCPUs (Intel Xeon).", "a search of a guest's sites and forms on the learned potential PET-MAD (240 atoms): 146 s on 16 vCPUs (AMD EPYC).", "r²SCAN runs of the wide cell without a guest, in the DFT code, 2 runs (240 atoms): 20 to 194 s each on 16 vCPUs (AMD EPYC).", "r²SCAN relaxation and single point of a guest at one site, in the DFT code, 6 runs (240 atoms): 452 to 888 s each on 16 vCPUs (AMD EPYC, Intel Xeon).", "HSE06 single points on r²SCAN's structures, in the DFT code (240 atoms): 3,516 s on 32 vCPUs (AMD EPYC 9755).", "PBEsol search for the perfect crystal's volume, in the DFT code (4 atoms): 4 s on 8 vCPUs (AMD EPYC).", "PBEsol single points on r²SCAN's structures, in the DFT code, 3 runs (240 atoms): 353 to 762 s each on 16 vCPUs (AMD EPYC 9755, Intel Xeon)."]}